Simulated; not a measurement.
{"series": "Pt clusters on 4H-SiC(0001), with one H on each top Si atom", "what_changes": "the number of atoms", "about": "These values are gathered from the members' own records, and the series may have further members that aren't given here. A pair of members is compared in the methods that have both. The methods disagree on it if two put it in opposite orders, each by more than any stated margin, and it's otherwise too close to tell if one is within that margin. Signs are counted likewise. A percentage is null where the mean size is within the margin. Agreement between methods doesn't show that they're right.", "quantities": [{"quantity": "energy per atom over the bulk metal, in eV", "methods_and_checks": ["Slab DFT in our DFT code, on the lowest flat and heaped clusters that a search with learned potentials and DFT found. Each semilocal method relaxed those, and any hybrid's or VASP's values are single points. A positive binding is a gain. One that breaks or much stretches a bond of the slab counts as reacted, and is used only where no other was found, or where most clusters react. A cluster is heaped if an atom sits on top of others, or stands over 1.2 Å above one and clearly further from the slab, so an upright one counts. Any other is called flat, and can be tilted, puckered or even three-dimensional. Either may be a saddle. This method missed our own marks against measurements. In r²SCAN+rVV10, dimers' binding on metals had a median error of 47% (0.09 eV; always guessing the measured median gives 34%), too strong in 6 of 14, with the right sign in 10 of 11 changes over 0.1 eV. Lone atoms' binding, nearly all on metals, had a median error of 26% (0.53 eV; always guessing the measured median gives 15%), too strong in 21 of 26, with the right sign in 48 of 62 changes over 0.1 eV. Whether the flat cluster of six is the lower gave the observed wetting in 50 of 59 pairs, and wrongly said 'wets' in 9 and 'does not wet' in 0, while guessing that metals alone are wetted gets 50. No nitride, silica or passivated face was among these. The search can miss a form's lowest cluster, and the slab, its mesh or a sheet's cell can be too small. A search of twice the effort from another seed, on 25 random pairs whose surface mostly stays intact, ended over 0.1 eV lower for 8 of 129 structures and as much higher for 1 (by at most 1.2 eV, or 11% of that one's binding against free atoms). It found 6 forms that the first hadn't, and missed 3. With a denser mesh (and a metal one layer thicker) or a wider sheet, the binding per atom of 12 clusters of four against free atoms moved by at most 0.09 eV (2%). Heaped less flat moved by at most 0.11 eV (10% of its mean size), but for one case whose new search missed the lowest heap, by 2.0 eV."], "members": [{"member": "2 atoms", "note": "The surface reacts, and a lower structure may well have been missed.", "r²SCAN+rVV10": 1.4, "PBEsol": 1.27, "rev-vdW-DF2": 1.31}, {"member": "3 atoms", "note": "The surface reacts, and a lower structure may well have been missed.", "r²SCAN+rVV10": 1.0, "PBEsol": 0.94, "rev-vdW-DF2": 0.93}], "agreement": {"margin": 0.04, "all methods": {"on_each_member's_sign": {"agree": 2, "disagree": 0}, "on_each_pair's_order": {"agree": 1, "disagree": 0}}, "PBEsol against r²SCAN+rVV10": {"on_each_member's_sign": {"agree": 2, "disagree": 0}, "on_each_pair's_order": {"agree": 1, "disagree": 0}, "mean_difference": -0.095, "mean_absolute_difference_as_percent_of_the_mean_size": 7.9, "mean_absolute_difference_in_changes_between_members_as_percent_of_their_mean_size": 17.5}, "rev-vdW-DF2 against r²SCAN+rVV10": {"on_each_member's_sign": {"agree": 2, "disagree": 0}, "on_each_pair's_order": {"agree": 1, "disagree": 0}, "mean_difference": -0.08, "mean_absolute_difference_as_percent_of_the_mean_size": 6.7, "mean_absolute_difference_in_changes_between_members_as_percent_of_their_mean_size": 5.0}}}]}